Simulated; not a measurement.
{"series": "Interstitials diffusing along the Σ9 (221)[1-10] symmetric tilt boundary of NiAl (CsCl type)", "what_changes": "the moving element", "about": "These values are gathered from the members' own records, and the series may have further members that aren't given here. A pair of members is compared in the methods that have both. The methods disagree on it if two put it in opposite orders, each by more than any stated margin, and it's otherwise too close to tell if one is within that margin. Signs are counted likewise. A percentage is null where the mean size is within the margin. Agreement between methods doesn't show that they're right.", "quantities": [{"quantity": "migration barrier in the easiest direction, in eV", "methods_and_checks": ["r²SCAN forms and saddles in the DFT code, from a learned potential's search, with the other methods as single points on those structures, scaled to their own lattices. They're at 0 K, with one defect in a small periodic cell. Each migration barrier counts from the lowest state in its own cell, so a boundary that binds the mover can have a higher one than the crystal and still carry more. A migration barrier leaves out the cost of forming the defect. Antisites weren't sought beside a guest, while one of the host's own defects stands for any small group that was found with that atom less or more. Too few measurements could be compared to pass or fail our migration barriers in conducting compounds. The mean error of r²SCAN was 1.56 eV for 3 loosely measured activation energies of guests in films of TiN (205% of their size, with all of ours too high). Such measurements disagree widely, and a film may have open gaps between its grains."], "members": [{"member": "H as an interstitial", "r²SCAN": 0.4, "PBEsol": 0.43, "RPBE": 0.38}, {"member": "B as an interstitial", "note": "For B as an interstitial, at the boundary: its lowest form also has Al of the clean cell over 0.7 Å from any site, as when the guest pushes an atom aside or takes its place. Its routes don't pass that form, so its barriers assume equilibrium between the forms, and leaving it may take more.", "r²SCAN": 0.79, "PBEsol": 0.74, "RPBE": 0.64}, {"member": "C as an interstitial", "r²SCAN": 0.66, "PBEsol": 0.71, "RPBE": 0.6}, {"member": "N as an interstitial", "r²SCAN": 0.75, "PBEsol": 0.69, "RPBE": 0.65}, {"member": "O as an interstitial", "r²SCAN": 0.6, "PBEsol": 0.53, "RPBE": 0.48}, {"member": "F as an interstitial", "r²SCAN": 0.67, "PBEsol": 0.64, "RPBE": 0.66}, {"member": "the Al interstitial", "note": "At the boundary its lowest form is Al on Ni and what that has displaced, which in r²SCAN is 0.85 eV under the lowest listed one with no antisite. In the perfect crystal its lowest form is Al on Ni and what that has displaced, which in r²SCAN is 0.22 eV under the lowest listed one with no antisite. For the Al interstitial, at the boundary: its lowest form has an atom on another element's site, and might come apart.", "r²SCAN": 1.06, "PBEsol": 1.02, "RPBE": 0.94}, {"member": "the Ni interstitial", "note": "For the Ni interstitial, at the boundary: its route along [1-10] passes a form with an atom on another element's site, and such routes weren't sought systematically.", "r²SCAN": 1.64, "PBEsol": 1.58, "RPBE": 1.47}], "agreement": {"margin": 0.05, "all methods": {"on_each_member's_sign": {"agree": 8, "disagree": 0}, "on_each_pair's_order": {"agree": 22, "disagree": 1, "too_close_to_tell": 5}}, "PBEsol against r²SCAN": {"on_each_member's_sign": {"agree": 8, "disagree": 0}, "on_each_pair's_order": {"agree": 23, "disagree": 0, "too_close_to_tell": 5}, "mean_difference": -0.0288, "mean_absolute_difference_as_percent_of_the_mean_size": 5.9, "mean_absolute_difference_in_changes_between_members_as_percent_of_their_mean_size": 12.1}, "RPBE against r²SCAN": {"on_each_member's_sign": {"agree": 8, "disagree": 0}, "on_each_pair's_order": {"agree": 22, "disagree": 0, "too_close_to_tell": 6}, "mean_difference": -0.0938, "mean_absolute_difference_as_percent_of_the_mean_size": 11.4, "mean_absolute_difference_in_changes_between_members_as_percent_of_their_mean_size": 17.2}}}, {"quantity": "segregation energy of the lowest state, in eV (negative where it's bound)", "methods_and_checks": ["r²SCAN forms and saddles in the DFT code, from a learned potential's search, with the other methods as single points on those structures, scaled to their own lattices. They're at 0 K, with one defect in a small periodic cell. Each migration barrier counts from the lowest state in its own cell, so a boundary that binds the mover can have a higher one than the crystal and still carry more. A migration barrier leaves out the cost of forming the defect. Antisites weren't sought beside a guest, while one of the host's own defects stands for any small group that was found with that atom less or more. Too few measurements could be compared to pass or fail our migration barriers in conducting compounds. The mean error of r²SCAN was 1.56 eV for 3 loosely measured activation energies of guests in films of TiN (205% of their size, with all of ours too high). Such measurements disagree widely, and a film may have open gaps between its grains."], "members": [{"member": "H as an interstitial", "r²SCAN": -0.57, "PBEsol": -0.53, "RPBE": -0.52}, {"member": "B as an interstitial", "note": "For B as an interstitial, at the boundary: its lowest form also has Al of the clean cell over 0.7 Å from any site, as when the guest pushes an atom aside or takes its place. Its routes don't pass that form, so its barriers assume equilibrium between the forms, and leaving it may take more.", "r²SCAN": -1.97, "PBEsol": -1.93, "RPBE": -1.66}, {"member": "C as an interstitial", "r²SCAN": -1.14, "PBEsol": -1.06, "RPBE": -0.98}, {"member": "N as an interstitial", "r²SCAN": -1.35, "PBEsol": -1.28, "RPBE": -1.21}, {"member": "O as an interstitial", "r²SCAN": -2.0, "PBEsol": -1.84, "RPBE": -1.77}, {"member": "F as an interstitial", "r²SCAN": -2.26, "PBEsol": -2.25, "RPBE": -2.12}, {"member": "the Al interstitial", "note": "At the boundary its lowest form is Al on Ni and what that has displaced, which in r²SCAN is 0.85 eV under the lowest listed one with no antisite. In the perfect crystal its lowest form is Al on Ni and what that has displaced, which in r²SCAN is 0.22 eV under the lowest listed one with no antisite. For the Al interstitial, at the boundary: its lowest form has an atom on another element's site, and might come apart. For the Al interstitial, in the perfect crystal: its lowest form has an atom on another element's site, and might come apart.", "r²SCAN": -5.06, "PBEsol": -4.89, "RPBE": -4.56}, {"member": "the Ni interstitial", "note": "For the Ni interstitial, at the boundary: its route along [1-10] passes a form with an atom on another element's site, and such routes weren't sought systematically.", "r²SCAN": -4.02, "PBEsol": -3.89, "RPBE": -3.63}], "agreement": {"margin": 0.05, "all methods": {"on_each_member's_sign": {"agree": 8, "disagree": 0}, "on_each_pair's_order": {"agree": 27, "disagree": 1}}, "PBEsol against r²SCAN": {"on_each_member's_sign": {"agree": 8, "disagree": 0}, "on_each_pair's_order": {"agree": 27, "disagree": 0, "too_close_to_tell": 1}, "mean_difference": 0.0875, "mean_absolute_difference_as_percent_of_the_mean_size": 3.8, "mean_absolute_difference_in_changes_between_members_as_percent_of_their_mean_size": 4.1}, "RPBE against r²SCAN": {"on_each_member's_sign": {"agree": 8, "disagree": 0}, "on_each_pair's_order": {"agree": 27, "disagree": 0, "too_close_to_tell": 1}, "mean_difference": 0.24, "mean_absolute_difference_as_percent_of_the_mean_size": 10.5, "mean_absolute_difference_in_changes_between_members_as_percent_of_their_mean_size": 10.2}}}, {"quantity": "migration barrier in the easiest direction less the perfect crystal's, in eV", "methods_and_checks": ["r²SCAN forms and saddles in the DFT code, from a learned potential's search, with the other methods as single points on those structures, scaled to their own lattices. They're at 0 K, with one defect in a small periodic cell. Each migration barrier counts from the lowest state in its own cell, so a boundary that binds the mover can have a higher one than the crystal and still carry more. A migration barrier leaves out the cost of forming the defect. Antisites weren't sought beside a guest, while one of the host's own defects stands for any small group that was found with that atom less or more. Too few measurements could be compared to pass or fail our migration barriers in conducting compounds. The mean error of r²SCAN was 1.56 eV for 3 loosely measured activation energies of guests in films of TiN (205% of their size, with all of ours too high). Such measurements disagree widely, and a film may have open gaps between its grains."], "members": [{"member": "H as an interstitial", "r²SCAN": -0.15, "PBEsol": -0.13, "RPBE": -0.12}, {"member": "B as an interstitial", "note": "For B as an interstitial, at the boundary: its lowest form also has Al of the clean cell over 0.7 Å from any site, as when the guest pushes an atom aside or takes its place. Its routes don't pass that form, so its barriers assume equilibrium between the forms, and leaving it may take more.", "r²SCAN": 0.54, "PBEsol": 0.59, "RPBE": 0.47}, {"member": "C as an interstitial", "r²SCAN": 0.23, "PBEsol": 0.29, "RPBE": 0.19}, {"member": "N as an interstitial", "r²SCAN": 0.21, "PBEsol": 0.18, "RPBE": 0.24}, {"member": "O as an interstitial", "r²SCAN": 0.54, "PBEsol": 0.38, "RPBE": 0.39}, {"member": "F as an interstitial", "r²SCAN": 0.33, "PBEsol": 0.41, "RPBE": 0.35}, {"member": "the Al interstitial", "note": "At the boundary its lowest form is Al on Ni and what that has displaced, which in r²SCAN is 0.85 eV under the lowest listed one with no antisite. In the perfect crystal its lowest form is Al on Ni and what that has displaced, which in r²SCAN is 0.22 eV under the lowest listed one with no antisite. For the Al interstitial, at the boundary: its lowest form has an atom on another element's site, and might come apart. For the Al interstitial, in the perfect crystal: its lowest form has an atom on another element's site, and might come apart.", "r²SCAN": 0.68, "PBEsol": 0.69, "RPBE": 0.65}, {"member": "the Ni interstitial", "note": "For the Ni interstitial, at the boundary: its route along [1-10] passes a form with an atom on another element's site, and such routes weren't sought systematically.", "r²SCAN": 1.41, "PBEsol": 1.39, "RPBE": 1.29}], "agreement": {"margin": 0.05, "all methods": {"on_each_member's_sign": {"agree": 8, "disagree": 0}, "on_each_pair's_order": {"agree": 25, "disagree": 0, "too_close_to_tell": 3}}, "PBEsol against r²SCAN": {"on_each_member's_sign": {"agree": 8, "disagree": 0}, "on_each_pair's_order": {"agree": 25, "disagree": 0, "too_close_to_tell": 3}, "mean_difference": 0.00125, "mean_absolute_difference_as_percent_of_the_mean_size": 10.5, "mean_absolute_difference_in_changes_between_members_as_percent_of_their_mean_size": 16.3}, "RPBE against r²SCAN": {"on_each_member's_sign": {"agree": 8, "disagree": 0}, "on_each_pair's_order": {"agree": 25, "disagree": 0, "too_close_to_tell": 3}, "mean_difference": -0.0413, "mean_absolute_difference_as_percent_of_the_mean_size": 12.0, "mean_absolute_difference_in_changes_between_members_as_percent_of_their_mean_size": 15.9}}}, {"quantity": "activation energy of that mover's dilute flux in the easiest direction less the perfect crystal's, in eV (with the segregation energy counted)", "methods_and_checks": ["r²SCAN forms and saddles in the DFT code, from a learned potential's search, with the other methods as single points on those structures, scaled to their own lattices. They're at 0 K, with one defect in a small periodic cell. Each migration barrier counts from the lowest state in its own cell, so a boundary that binds the mover can have a higher one than the crystal and still carry more. A migration barrier leaves out the cost of forming the defect. Antisites weren't sought beside a guest, while one of the host's own defects stands for any small group that was found with that atom less or more. Too few measurements could be compared to pass or fail our migration barriers in conducting compounds. The mean error of r²SCAN was 1.56 eV for 3 loosely measured activation energies of guests in films of TiN (205% of their size, with all of ours too high). Such measurements disagree widely, and a film may have open gaps between its grains."], "members": [{"member": "H as an interstitial", "r²SCAN": -0.72, "PBEsol": -0.66, "RPBE": -0.64}, {"member": "B as an interstitial", "note": "For B as an interstitial, at the boundary: its lowest form also has Al of the clean cell over 0.7 Å from any site, as when the guest pushes an atom aside or takes its place. Its routes don't pass that form, so its barriers assume equilibrium between the forms, and leaving it may take more.", "r²SCAN": -1.43, "PBEsol": -1.34, "RPBE": -1.19}, {"member": "C as an interstitial", "r²SCAN": -0.91, "PBEsol": -0.77, "RPBE": -0.78}, {"member": "N as an interstitial", "r²SCAN": -1.13, "PBEsol": -1.1, "RPBE": -0.97}, {"member": "O as an interstitial", "r²SCAN": -1.47, "PBEsol": -1.46, "RPBE": -1.38}, {"member": "F as an interstitial", "r²SCAN": -1.93, "PBEsol": -1.85, "RPBE": -1.76}, {"member": "the Al interstitial", "note": "At the boundary its lowest form is Al on Ni and what that has displaced, which in r²SCAN is 0.85 eV under the lowest listed one with no antisite. In the perfect crystal its lowest form is Al on Ni and what that has displaced, which in r²SCAN is 0.22 eV under the lowest listed one with no antisite. For the Al interstitial, at the boundary: its lowest form has an atom on another element's site, and might come apart. For the Al interstitial, in the perfect crystal: its lowest form has an atom on another element's site, and might come apart.", "r²SCAN": -4.38, "PBEsol": -4.2, "RPBE": -3.91}, {"member": "the Ni interstitial", "note": "For the Ni interstitial, at the boundary: its route along [1-10] passes a form with an atom on another element's site, and such routes weren't sought systematically.", "r²SCAN": -2.61, "PBEsol": -2.5, "RPBE": -2.34}], "agreement": {"margin": 0.05, "all methods": {"on_each_member's_sign": {"agree": 8, "disagree": 0}, "on_each_pair's_order": {"agree": 27, "disagree": 0, "too_close_to_tell": 1}}, "PBEsol against r²SCAN": {"on_each_member's_sign": {"agree": 8, "disagree": 0}, "on_each_pair's_order": {"agree": 27, "disagree": 0, "too_close_to_tell": 1}, "mean_difference": 0.0875, "mean_absolute_difference_as_percent_of_the_mean_size": 4.8, "mean_absolute_difference_in_changes_between_members_as_percent_of_their_mean_size": 5.2}, "RPBE against r²SCAN": {"on_each_member's_sign": {"agree": 8, "disagree": 0}, "on_each_pair's_order": {"agree": 27, "disagree": 0, "too_close_to_tell": 1}, "mean_difference": 0.201, "mean_absolute_difference_as_percent_of_the_mean_size": 11.0, "mean_absolute_difference_in_changes_between_members_as_percent_of_their_mean_size": 10.9}}}]}